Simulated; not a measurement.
{"formula": "Ni6GeSe2", "space_group": "I4mm", "property": "orbital make-up of the electronic states", "method": {"name": "r²SCAN, with Löwdin's projections of the states", "program": "our DFT code", "known_error": "In our tests on 61 crystals, our DFT code and VASP agreed within 0.05 eV on a centre and 1 point on a share nine times in ten, but another choice of orbitals often changes a share by 10 to 60% of itself, and typically moves a centre by 0.1 eV, or by 0.3 for an early metal's d and 0.7 for a metal's p."}, "notes": ["Our DFT code projects the states on free atoms' orbitals, made orthogonal by Löwdin's method, and our own script averages over energy, so counts and shares are approximate.", "A shell's centre is the mean energy of the middle 80% of its filled states, over all its element's atoms, and its marks are the means around their 10% and 90% points. Its count includes its share of the bonds, so a formally empty shell has one too.", "Energies are from the Fermi level, and states are counted down to −12 eV, or −17 for Ge 4s, Ge 4p and Se 4p. A shell may have gaps between its marks, so its centre is a mean and needn't be a level. Weight in a distant band can pull a mark far out, and the centre too.", "Densities of states are of both spins, and are converged to about 5%, except beside narrow peaks and in dips. Those at the Fermi level are averaged over about 0.1 eV, so beside a steep edge they take in its tail.", "The rest of the states lies in shells that aren't named, such as most elements' outer s, or in no orbital, as between the atoms. Most metals' empty p shells aren't projected on, so their neighbours' counts and shares take in part of that weight.", "These states are calculated without spin–orbit coupling, which would split Se 4p."], "caution": "The crystal's structure or ground state is in some doubt; see the notes after the results.", "structure": {"cell": {"a": 3.584, "c": 18.338}, "sites": [["Ni", "2a", 0, 0, 0], ["Ni", "2a", 0, 0, 0.2989], ["Ni", "4b", 0, 0.5, 0.0944], ["Ni", "4b", 0, 0.5, 0.405], ["Ge", "2a", 0, 0, 0.4984], ["Se", "2a", 0, 0, 0.1742], ["Se", "2a", 0, 0, 0.8169]], "relaxed_in": "r²SCAN", "starting_structure": "a guess, made by putting other elements into a known structure and scaling its cell"}, "values": {"filled_shells": {"Ni 3d": {"electrons_per_atom": 8.9, "centre_eV": -2.1, "lower_mark_eV": -4.2, "upper_mark_eV": -0.8}, "Ge 4s": {"electrons_per_atom": 1.5, "centre_eV": -10.27, "lower_mark_eV": -11.7, "upper_mark_eV": -4.7}, "Ge 4p": {"electrons_per_atom": 3.1, "centre_eV": -5.08, "lower_mark_eV": -7.3, "upper_mark_eV": -2.5}, "Se 4p": {"electrons_per_atom": 4.5, "centre_eV": -5.22, "lower_mark_eV": -7.3, "upper_mark_eV": -1.8}}, "states_at_the_fermi_level_per_eV_per_atom": 0.44, "mean_states_per_eV_per_atom_in_ranges_from_the_fermi_level": {"−1.5 to 0 eV": 1.48, "−0.3 to 0 eV": 0.57, "0 to 0.3 eV": 0.66, "0 to 1.5 eV": 0.49}, "shares_at_the_fermi_level_percent": {"Ni 3d": 74, "Se 4p": 16, "Ge 4p": 5, "the rest": 5}, "states_at_the_fermi_level_per_eV_per_atom_of_its_element": {"Ni 3d": 0.49, "Ge 4s": 0.011, "Ge 4p": 0.18, "Se 4p": 0.32}}, "ground_state": {"method": "r²SCAN", "program": "our DFT code", "energy_above_hull_meV_per_atom": 53, "magnetic_order": "ferrimagnetic", "kind_of_order_is_decided_in_this_method": false}, "notes_on_the_results": {"notes": ["Within 1.5 eV of the Fermi level the density of states, per eV and atom and averaged over about 0.1 eV, is highest (2.62) at −1.40 eV. It stays above half of that from −2.08 to −0.93 eV, which reaches beyond those 1.5 eV. Within 1.5 eV of the Fermi level it is lowest (0.15) at the upper end of that range.", "The remaining notes are on the crystal's structure and ground state.", "The magnetic order is undecided, since the lowest states are too close to rank with confidence. DFT often gives a metal weak moments that the real one lacks, so this one's may not be real."]}, "run_times": {"this_property": ["Our DFT code, r²SCAN single point with density of states (18 atoms, 500 k-points, 3,610-point k-mesh for the density of states, spin-polarised): 42 min on 16 vCPUs (AMD EPYC)."]}}